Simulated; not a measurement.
{"formula": "Sr3Ru(CN)3", "space_group": "P6_3/m", "property": "phonon-limited electrical resistivity", "method": {"name": "An attempt at harmonic phonons and their coupling to the electrons by linear response in r²SCAN, without spin–orbit coupling", "program": "dft", "known_error": "In our tests, several metals that have been made had an imaginary phonon in PBEsol, and of the 48 that didn't, three had one in r²SCAN."}, "notes": ["The run wasn't on the structure given, but on the one to which it relaxes again in r²SCAN without moments.", "The remaining notes are on the crystal's structure and ground state.", "Without a U, r²SCAN can turn an insulating salt or complex with moments into a metal.", "r²SCAN can give a metal moments that are too large, or that the real one lacks, and can choose the wrong order."], "caution": "The crystal's structure or ground state is in some doubt; see the notes after the results.", "values": {"resistivity_300K_microohm_cm": null}, "structure": {"cell": {"a": 8.905, "c": 5.43}, "sites": [["Sr", "6h", 0.3666, 0.0682, 0.25], ["Ru", "2c", "1/3", "2/3", 0.25], ["C", "6h", 0.1415, 0.7038, 0.25], ["N", "6h", 0.0266, 0.7426, 0.25]], "relaxed_in": "r²SCAN", "starting_structure": "a guess, made by putting other elements into another crystal's structure, and relaxing or resizing it with learned potentials"}, "ground_state": {"method": "r²SCAN", "program": "dft", "energy_above_hull_meV_per_atom": 0, "magnetic_order": "ferromagnetic", "kind_of_order_is_decided_in_this_method": false}, "notes_on_the_results": {"notes": ["No value is given. The ground state has moments, which a run in PBEsol didn't keep, and this calculation is of the crystal without them.", "Its phonons are real at the calculated wavevectors but come out imaginary between them, as they do in a crystal that is nearly unstable, or on a mesh that is too coarse. One such is 0.8i meV, which may be a real instability or the interpolation's fault. No larger mesh was tried, by our limits on a calculation's memory and time.", "The remaining notes are on the crystal's structure and ground state.", "The magnetic order is undecided, since a rougher run with opposed spins, which are slight within the atomic spheres, ended near or below parallel spins and wasn't followed up."]}, "run_times": {"this_property": ["r²SCAN single point (20 atoms, 45 k-points): 15 s on 4 vCPUs (Intel Xeon).", "r²SCAN single point (20 atoms, 324 k-points): 14 s on 16 vCPUs (Intel Xeon).", "r²SCAN relaxation (20 atoms, 175 k-points, 7 steps): 16 s on 16 vCPUs (Intel Xeon).", "r²SCAN DFPT electron–phonon coupling with its ground state, Boltzmann resistivity and Eliashberg equations, completed despite an imaginary phonon (20 atoms, 96 k-points, 12-point q-mesh, 2,592-point fine k- and q-mesh): 29 min on 60 vCPUs (Intel Xeon).", "Together these used 30 vCPU-hours."]}}